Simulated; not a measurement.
{"material": "amorphous Si₃₈Sr₃₄La₂₈ oxide", "family": "silicate, aluminate and oxynitride glasses", "design": {"Al": 0, "Mg": 0, "Sr": 34, "La": 28, "Y": 0, "Sc": 0, "Ta": 0, "Ti": 0, "nitrogen": 0}, "nominal_atomic_percent": {"Si": 15.08, "Sr": 13.49, "La": 11.11, "O": 60.32}, "method": "One small cell of this glass, which a learned potential quenched from the melt. r²SCAN in the DFT code relaxed the atoms without spin, in a cell whose volume the potential had set, and HSE06 was run on the result. A gap lies between a cell's highest filled and lowest empty levels at Γ, so tail and defect states count. The formation energy is from the elements' crystals and O₂ and N₂ molecules, with no correction. The quench is many orders of magnitude faster than any real melt's, and the glass has no hydrogen or pores, so a deposited film may be denser or lighter. This composition may crystallise or unmix when it is really melted.", "check_against_measurements": "None of these values has been checked against measurements.", "atoms_in_the_cell": {"La": 10, "O": 49, "Si": 12, "Sr": 10}, "shows_crystalline_order": false, "formation_energy_ev_per_atom": -3.311, "r2scan_gap_ev": 4.021, "hse06_gap_ev": 5.098, "relaxation": {"converged": true, "steps": 8, "energy_change_ev": -0.146, "largest_force_left_ev_per_angstrom": 0.029}, "structure_from_the_learned_potential": {"cubic_cell_side_angstrom": 10.803, "positions_angstrom": {"La": [[5.787, 7.131, 7.143], [8.027, 8.361, 3.673], [1.423, 8.328, 4.216], [6.069, 4.758, 4.311], [3.639, 2.915, 6.461], [4.699, 0.121, 4.328], [4.765, 7.774, 2.528], [9.619, 4.512, 9.921], [6.875, 2.188, 1.316], [9.543, 0.695, 8.943]], "O": [[3.233, 3.09, 9.101], [9.235, 6.432, 0.367], [6.207, 4.846, 8.254], [8.833, 9.229, 1.606], [7.741, 5.419, 6.194], [8.477, 0.649, 0.323], [5.305, 9.5, 7.685], [0.408, 2.496, 9.375], [9.999, 3.704, 1.648], [8.5, 5.636, 2.806], [10.066, 9.385, 4.592], [6.464, 0.314, 5.968], [10.046, 6.506, 8.366], [4.998, 1.368, 7.959], [2.187, 8.452, 9.938], [1.325, 4.85, 9.954], [6.482, 3.199, 6.143], [9.038, 8.402, 6.732], [1.526, 4.002, 7.442], [6.221, 9.583, 3.146], [3.521, 6.592, 0.683], [10.054, 3.691, 4.257], [2.502, 2.887, 2.168], [8.966, 0.843, 2.896], [5.048, 3.953, 2.015], [1.569, 6.107, 5.563], [6.194, 7.052, 4.452], [3.056, 0.781, 5.861], [6.804, 7.046, 1.382], [9.6, 9.07, 9.231], [7.527, 7.525, 8.713], [0.159, 0.017, 1.25], [4.593, 8.889, 0.246], [7.478, 4.548, 0.507], [3.247, 0.568, 9.661], [5.33, 2.325, 10.406], [0.818, 8.999, 6.706], [9.812, 0.239, 6.654], [4.313, 2.84, 4.22], [8.609, 3.511, 7.868], [7.295, 0.227, 8.596], [4.681, 1.323, 2.186], [3.508, 7.748, 5.932], [3.399, 6.161, 3.681], [7.716, 3.283, 3.259], [4.187, 7.011, 8.999], [4.196, 5.232, 6.029], [3.157, 9.491, 3.164], [0.683, 7.264, 2.515]], "Si": [[4.057, 2.799, 2.598], [9.132, 4.083, 2.975], [9.062, 7.824, 8.303], [3.625, 7.769, 10.342], [4.244, 1.764, 9.392], [1.603, 3.54, 9.003], [6.088, 0.112, 7.536], [9.343, 10.777, 1.578], [3.175, 6.267, 5.29], [10.164, 9.52, 6.219], [7.963, 5.951, 1.219], [7.245, 4.2, 7.205]], "Sr": [[2.901, 9.945, 7.67], [10.254, 4.981, 6.267], [0.024, 8.251, 0.443], [0.469, 1.909, 2.939], [1.747, 6.704, 8.057], [2.846, 10.616, 0.996], [5.094, 4.887, 10.371], [1.772, 5.266, 1.753], [7.036, 9.139, 10.49], [8.31, 1.67, 5.209]]}}, "structure_relaxed_by_dft": {"cubic_cell_side_angstrom": 10.803, "positions_angstrom": {"La": [[5.807, 7.139, 7.127], [7.996, 8.41, 3.664], [1.425, 8.37, 4.193], [6.049, 4.808, 4.262], [3.693, 2.934, 6.463], [4.665, 0.157, 4.325], [4.765, 7.824, 2.523], [9.606, 4.507, 9.889], [6.872, 2.161, 1.308], [9.56, 0.7, 8.929]], "O": [[3.228, 3.084, 9.075], [9.268, 6.377, 0.402], [6.217, 4.829, 8.248], [8.851, 9.232, 1.574], [7.703, 5.425, 6.169], [8.516, 0.677, 0.331], [5.341, 9.512, 7.749], [0.416, 2.479, 9.329], [9.943, 3.605, 1.667], [8.507, 5.571, 2.832], [10.065, 9.36, 4.618], [6.448, 0.297, 5.976], [10.047, 6.507, 8.381], [4.978, 1.368, 7.946], [2.192, 8.419, 9.963], [1.316, 4.83, 9.956], [6.433, 3.211, 6.118], [9.01, 8.375, 6.745], [1.521, 4.029, 7.434], [6.23, 9.627, 3.105], [3.555, 6.587, 0.684], [10.002, 3.636, 4.283], [2.488, 2.844, 2.17], [8.98, 0.808, 2.915], [5.0, 3.974, 1.991], [1.58, 6.134, 5.566], [6.207, 7.112, 4.468], [3.048, 0.829, 5.868], [6.836, 7.018, 1.421], [9.594, 9.082, 9.232], [7.537, 7.504, 8.75], [0.181, 10.799, 1.307], [4.592, 8.902, 0.234], [7.49, 4.52, 0.521], [3.23, 0.566, 9.658], [5.337, 2.309, 10.377], [0.806, 8.963, 6.735], [9.8, 0.198, 6.68], [4.283, 2.849, 4.202], [8.605, 3.503, 7.8], [7.318, 0.287, 8.584], [4.697, 1.336, 2.165], [3.507, 7.793, 5.961], [3.399, 6.233, 3.698], [7.662, 3.227, 3.263], [4.198, 7.011, 8.999], [4.221, 5.286, 6.026], [3.179, 9.539, 3.151], [0.75, 7.277, 2.484]], "Si": [[4.046, 2.798, 2.58], [9.094, 3.999, 2.988], [9.055, 7.824, 8.322], [3.642, 7.762, 10.344], [4.229, 1.756, 9.381], [1.596, 3.542, 8.982], [6.096, 0.123, 7.548], [9.36, 10.776, 1.584], [3.183, 6.317, 5.31], [10.159, 9.479, 6.24], [7.984, 5.912, 1.253], [7.229, 4.197, 7.168]], "Sr": [[2.914, 9.933, 7.647], [10.236, 5.052, 6.207], [0.025, 8.228, 0.445], [0.469, 1.877, 2.992], [1.756, 6.702, 8.063], [2.802, 10.633, 0.982], [5.117, 4.895, 10.358], [1.846, 5.286, 1.793], [7.035, 9.154, 10.474], [8.288, 1.655, 5.244]]}}, "run_times": ["a learned potential's quench at 7 K/ps in LAMMPS, 4 melts to a run, 4 runs (396 to 398 atoms): 2,608 to 3,420 s each on 4 vCPUs (AMD EPYC).", "a learned potential's quench of 6 small cells in LAMMPS (78 atoms): 212 s on 4 vCPUs (AMD EPYC).", "r²SCAN relaxation, 6 runs (78 to 83 atoms): 20 to 152 s each on 16 vCPUs (AMD EPYC, Intel Xeon).", "r²SCAN single point, 6 runs (78 to 83 atoms): 9 to 15 s each on 16 vCPUs (AMD EPYC, Intel Xeon).", "HSE06 single point, 6 runs (78 to 83 atoms): 18 to 40 s each on 16 vCPUs (AMD EPYC, Intel Xeon)."]}